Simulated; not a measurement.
{"series": "A film of Hf₀.₅Zr₀.₅O₂, 8 cation planes thick, at the polar bulk's lattice, between Pt(110) electrodes", "what_changes": "the film's phase, on a face of the fluorite's cube", "about": "These values are gathered from the members' own records, and the series may have further members that aren't given here. A pair of members is compared in the methods that have both. The methods disagree on it if two put it in opposite orders, each by more than any stated margin, and it's otherwise too close to tell if one is within that margin. Signs are counted likewise. A percentage is null where the mean size is within the margin. Agreement between methods doesn't show that they're right.", "quantities": [{"quantity": "the mean of the two faces' electron barriers, with HSE06's band edges, in eV", "methods_and_checks": ["Each is a shorted, periodic stack at 0 K, relaxed in r²SCAN+rVV10 in VASP from one domain, with interfaces that the learned potential PET-MAD proposed. The other methods are single points on that structure. The electrodes are strained onto the film, by amounts and in cells that can differ between members. An alloy is one ordered arrangement. A stack with an electrode of pure Fe, Co or Ni has collinear spin, and any other has no spin, even if it's magnetic. A barrier is the distance from the Fermi level to the film's band edge, extrapolated to its outermost cations along the straight line of the electrostatic potential at its middle's atoms, whose slope is the field. In a polar (001) fluorite that line is fitted with a tail from each face, which falls to 31% a plane, so its field is the one that the middle would have without the faces' distortions. The values with HSE06's edges are r²SCAN+rVV10's, moved by HSE06's shift of the edge in the film's bulk, so for one bulk their changes are r²SCAN+rVV10's own. These ideal interfaces miss our marks against measured ones, which are rough, oxidised and full of defects. Our 52 barriers with HSE06's edges are a mean of 0.6 eV (28%) off, counting three that we couldn't calculate as wholly wrong, and their changes between electrodes 0.47 eV (94%), with 71% of signs right. In GaN the Fermi level always came out too near the valence band, by up to 1.2 eV. In our own tests, HSE06 in the whole stack differed from its edges alone by a mean of 0.15 eV, and by up to 0.7 (25%). An electrode twice as thick moved two stacks' barriers by up to 0.07 eV (3%), and Quantum ESPRESSO matched VASP's PBEsol barriers to a mean of 0.01 eV (under 1%). Faces of nearly the same energy can have very different barriers, and the search can miss a lower one. Between HfO₂, Hf₀.₅Zr₀.₅O₂ and ZrO₂ on one electrode, beyond the usual shift between those films, 30% of the barriers differed by over 0.25 eV (14% of their mean), and the worst by 2.5 eV, which can reverse the change on switching. So such a difference may come from the face that was found, and not from the film or electrode."], "members": [{"member": "monoclinic (P2₁/c)", "note": "It has doubts on a distorted electrode.", "HSE06's edges on r²SCAN+rVV10's line-up": 2.35}, {"member": "polar (Pca2₁)", "note": "The film is reconstructed at a face, which can move a barrier by several tenths of an eV. It has doubts on a distorted electrode.", "HSE06's edges on r²SCAN+rVV10's line-up": 3.32}, {"member": "tetragonal (P4₂/nmc)", "note": "The film is reconstructed at a face, which can move a barrier by several tenths of an eV. It has doubts on a distorted electrode.", "HSE06's edges on r²SCAN+rVV10's line-up": 2.63}]}, {"quantity": "the mean of the two faces' electron barriers, in eV", "methods_and_checks": ["Each is a shorted, periodic stack at 0 K, relaxed in r²SCAN+rVV10 in VASP from one domain, with interfaces that the learned potential PET-MAD proposed. The other methods are single points on that structure. The electrodes are strained onto the film, by amounts and in cells that can differ between members. An alloy is one ordered arrangement. A stack with an electrode of pure Fe, Co or Ni has collinear spin, and any other has no spin, even if it's magnetic. A barrier is the distance from the Fermi level to the film's band edge, extrapolated to its outermost cations along the straight line of the electrostatic potential at its middle's atoms, whose slope is the field. In a polar (001) fluorite that line is fitted with a tail from each face, which falls to 31% a plane, so its field is the one that the middle would have without the faces' distortions. These ideal interfaces miss our marks against measured ones, which are rough, oxidised and full of defects. Our 52 barriers with HSE06's edges are a mean of 0.6 eV (28%) off, counting three that we couldn't calculate as wholly wrong, and their changes between electrodes 0.47 eV (94%), with 71% of signs right. In GaN the Fermi level always came out too near the valence band, by up to 1.2 eV. In our own tests, HSE06 in the whole stack differed from its edges alone by a mean of 0.15 eV, and by up to 0.7 (25%). An electrode twice as thick moved two stacks' barriers by up to 0.07 eV (3%), and Quantum ESPRESSO matched VASP's PBEsol barriers to a mean of 0.01 eV (under 1%). Faces of nearly the same energy can have very different barriers, and the search can miss a lower one. Between HfO₂, Hf₀.₅Zr₀.₅O₂ and ZrO₂ on one electrode, beyond the usual shift between those films, 30% of the barriers differed by over 0.25 eV (14% of their mean), and the worst by 2.5 eV, which can reverse the change on switching. So such a difference may come from the face that was found, and not from the film or electrode."], "members": [{"member": "monoclinic (P2₁/c)", "note": "It has doubts on a distorted electrode.", "r²SCAN+rVV10": 1.96, "PBEsol": 1.67, "LDA": 1.62, "RPBE": 1.76, "TASK": 2.44}, {"member": "polar (Pca2₁)", "note": "The film is reconstructed at a face, which can move a barrier by several tenths of an eV. It has doubts on a distorted electrode.", "r²SCAN+rVV10": 2.89, "PBEsol": 2.56, "LDA": 2.5, "RPBE": 2.62, "TASK": 3.37}, {"member": "tetragonal (P4₂/nmc)", "note": "The film is reconstructed at a face, which can move a barrier by several tenths of an eV. It has doubts on a distorted electrode.", "r²SCAN+rVV10": 2.19, "PBEsol": 1.92, "LDA": 1.86, "RPBE": 1.97, "TASK": 2.58}], "agreement": {"margin": 0.05, "all methods": {"on_each_member's_sign": {"agree": 3, "disagree": 0}, "on_each_pair's_order": {"agree": 3, "disagree": 0}}, "PBEsol against r²SCAN+rVV10": {"on_each_member's_sign": {"agree": 3, "disagree": 0}, "on_each_pair's_order": {"agree": 3, "disagree": 0}, "mean_difference": -0.297, "mean_absolute_difference_as_percent_of_the_mean_size": 12.6, "mean_absolute_difference_in_changes_between_members_as_percent_of_their_mean_size": 6.5}, "LDA against r²SCAN+rVV10": {"on_each_member's_sign": {"agree": 3, "disagree": 0}, "on_each_pair's_order": {"agree": 3, "disagree": 0}, "mean_difference": -0.353, "mean_absolute_difference_as_percent_of_the_mean_size": 15.1, "mean_absolute_difference_in_changes_between_members_as_percent_of_their_mean_size": 6.5}, "RPBE against r²SCAN+rVV10": {"on_each_member's_sign": {"agree": 3, "disagree": 0}, "on_each_pair's_order": {"agree": 3, "disagree": 0}, "mean_difference": -0.23, "mean_absolute_difference_as_percent_of_the_mean_size": 9.8, "mean_absolute_difference_in_changes_between_members_as_percent_of_their_mean_size": 7.5}, "TASK against r²SCAN+rVV10": {"on_each_member's_sign": {"agree": 3, "disagree": 0}, "on_each_pair's_order": {"agree": 3, "disagree": 0}, "mean_difference": 0.45, "mean_absolute_difference_as_percent_of_the_mean_size": 19.2, "mean_absolute_difference_in_changes_between_members_as_percent_of_their_mean_size": 9.7}}}, {"quantity": "the energy over the polar capacitor's, in meV per formula unit", "methods_and_checks": ["Each is a shorted, periodic stack at 0 K, relaxed in r²SCAN+rVV10 in VASP from one domain, with interfaces that the learned potential PET-MAD proposed. The other methods are single points on that structure. The electrodes are strained onto the film, by amounts and in cells that can differ between members. An alloy is one ordered arrangement. A stack with an electrode of pure Fe, Co or Ni has collinear spin, and any other has no spin, even if it's magnetic. These energies have no measured values to be checked against. Faces of nearly the same energy can have very different barriers, and the search can miss a lower one. Between HfO₂, Hf₀.₅Zr₀.₅O₂ and ZrO₂ on one electrode, beyond the usual shift between those films, 30% of the barriers differed by over 0.25 eV (14% of their mean), and the worst by 2.5 eV, which can reverse the change on switching. So such a difference may come from the face that was found, and not from the film or electrode."], "members": [{"member": "monoclinic (P2₁/c)", "note": "It has doubts on a distorted electrode.", "r²SCAN+rVV10": -22.07, "PBEsol": -39.64, "LDA": -26.41, "RPBE": -85.94}, {"member": "tetragonal (P4₂/nmc)", "note": "The film is reconstructed at a face, which can move a barrier by several tenths of an eV. It has doubts on a distorted electrode.", "r²SCAN+rVV10": 31.53, "PBEsol": 28.48, "LDA": 27.78, "RPBE": 16.19}], "agreement": {"margin": 3.0, "all methods": {"on_each_member's_sign": {"agree": 2, "disagree": 0}, "on_each_pair's_order": {"agree": 1, "disagree": 0}}, "PBEsol against r²SCAN+rVV10": {"on_each_member's_sign": {"agree": 2, "disagree": 0}, "on_each_pair's_order": {"agree": 1, "disagree": 0}, "mean_difference": -10.3, "mean_absolute_difference_as_percent_of_the_mean_size": 38.5, "mean_absolute_difference_in_changes_between_members_as_percent_of_their_mean_size": 27.1}, "LDA against r²SCAN+rVV10": {"on_each_member's_sign": {"agree": 2, "disagree": 0}, "on_each_pair's_order": {"agree": 1, "disagree": 0}, "mean_difference": -4.04, "mean_absolute_difference_as_percent_of_the_mean_size": 15.1, "mean_absolute_difference_in_changes_between_members_as_percent_of_their_mean_size": 1.1}, "RPBE against r²SCAN+rVV10": {"on_each_member's_sign": {"agree": 2, "disagree": 0}, "on_each_pair's_order": {"agree": 1, "disagree": 0}, "mean_difference": -39.6, "mean_absolute_difference_as_percent_of_the_mean_size": 147.8, "mean_absolute_difference_in_changes_between_members_as_percent_of_their_mean_size": 90.5}}}]}